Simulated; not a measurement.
{"film": "amorphous In–Ga–Zn oxide (In:Ga:Zn = 5:1:3)", "defect": "one Cl in place of an O", "series": "Cl atoms in place of O in amorphous In–Ga–Zn oxide (In:Ga:Zn = 5:1:3), from site to site", "method": "Plane-wave PAW DFT in our DFT code, at the one k-point (¼, ¼, ¼) and at the film's own fixed lattice. r²SCAN found the structures, with the middle of a smooth cutoff at 330 eV in the searches and then at 540 eV. HSE06, DD-PBE0 and HISS are single points at those structures, at 510 eV. DD-PBE0 has 1/ε∞ = 0.255 of exact exchange, by the film's calculated ε∞, and HISS is a double range-separated hybrid. An even number of electrons was relaxed without spin, and then tested for a lower magnetic state in r²SCAN, but not in the hybrids. \"HSE06, relaxed\" is no single point, but has each structure converged again in HSE06. At each charge DFT relaxed starting structures about the site. Where a first round of those gave a form of the wanted sort, with an even number of electrons, a learned potential proposed more. The lowest form of that sort was taken, which needn't be the lowest in the cell. Where hops were searched, it then settled, step by step, into any lower minimum that it reaches with its charge kept, either over less than 0.2 eV or, if that minimum is no hop away, by a way no higher than its lowest hop. The film wasn't annealed about it. At +1 it's the ion Cl⁻ at the chosen O's site, or within 2.5 Å of it. At −1, r²SCAN searched for a form that traps two further electrons on metals, of which one lies within 4.2 Å of that site or of the ion. Where there is none, or the level (+1/−1) lies over the conduction edge, it's a shallow donor as far as this search shows, and any such trap is at most metastable. Its starts had the ion at or beside its site, so that form and level are for an ion that has had no time to diffuse away. Parting into a neutral vacancy and a distant ion is often lower, and is estimated apart, where both were calculated. That adds the vacancy's formation energy to that of the added ion that is its cell's lowest in r²SCAN, with no interaction or barrier. Charge 0 wasn't searched, since all three traps of one electron that we tested gave it to the band in a larger cell. A hop moves the defect by over 1.5 Å, or changes which anions are bonded to each other. It keeps its charge all the way, and in r²SCAN has a barrier back of at least 0.15 eV. Ways on which the charge leaves for a band weren't aimed at, and don't count. A move of under 2.5 Å counts only if the ion both loses a metal and gains one. Changing places with an O was hardly searched. A hop may only cross the void that it's in, and leaving that can take several times as much, so the lowest doesn't show how mobile it is. Its hops were aimed at places between the film's atoms. Most leave its own site vacant, though an O may move in. Those by way of a second vacancy, which may be far lower, weren't searched. A hop's barrier is r²SCAN's highest saddle over the start, with no zero-point energy or correction for images. Where it has several, those within 0.1 eV of that one were tested too, and some lower ones, as where its prefactor is large. Its rate adds the waiting time over any of them that lengthens the wait by a quarter or more in some method. An untested one may still be the slowest. A rate is along that one way, and counts no time in any minimum but the start. A hop's end may fall further. A single hop may be undone, so these aren't the activation energies of diffusion. Climbing-image nudged elastic bands (NEBs) ran towards the likeliest neighbouring minima. A saddle was sought at each hump, and any that converged was relaxed down both sides, until saddles, or NEBs with no hump, joined the two ends, or a few rounds had run. The lowest hops found are given, with each sort of end in turn. Rates are from harmonic transition-state theory with quantum modes and no thermal expansion, times Skodje and Truhlar's tunnelling factor for a parabolic barrier. A prefactor is one saddle's rate divided by exp(−barrier/kT), so it includes the zero-point energy, which the barrier leaves out. Every method's rate has r²SCAN's prefactor, in which any other mode within 15 cm⁻¹ of zero counts as 15. The modes are the whole cell's, at the lower cutoff. Structures and charges are r²SCAN's. A way that was still unjoined after a few rounds of NEBs was dropped, unless those put it under every joined hop, in which case more were run. In, Ga and Zn count as bonded to O, F or N within 2.65, 2.35 and 2.5 Å, and to Cl within 0.35 more. Two anions are bonded within 2.1 Å, or 2.3 with Cl. A metal's count of O leaves out an added O₂. Its bond to O is broken or made if it passes that length by 0.15 Å on both sides.", "film's_making": "The film is modelled by 6 cubic, periodic and stoichiometric cells of 168 atoms, with no surface and no hydrogen of their own. A learned potential cooled each from a melt, at 10 K/ps from 1,900 to 700 K, at no pressure. 2 more of this film's cells were dropped for beginning to crystallise. r²SCAN relaxed the cells to zero pressure, though a cube keeps a shear stress of about 1 GPa, and aged them: it put a vacancy (neutral, and +2) or a proton at each O, or a hydride beside each metal atom, relaxed, undid that and relaxed again, and kept any form that was over 0.04 eV lower with no O–O or metal–metal bond. A wider search can still find lower ones. A sputtered or ALD film isn't made so, and its structure may differ.", "known_errors": "At 14 sites of seven such defects in two compositions, r²SCAN's search was repeated with about twice the starts and paths. Two, of F and Cl in an O's place, found lower starts and hadn't ended. Of the others' 14 lowest barriers, eight stayed within 0.05 eV, and six fell, by 3 to 23%, so a lower hop is often missed. Converged again in cells four times as large, in r²SCAN at the lower cutoff, 13 barriers moved by 0.06 eV (root mean square; 4% of their mean), and one of them by about 20%. Another, which moves 26 atoms, didn't converge there. At the same structures, 94 r²SCAN barriers, none of them O₂'s, differed in VASP by 0.05 eV (root mean square; 4% of their mean), and the oxide ion's by 9%. Against the RPA at the same structures, 131 barriers of F, Cl, N₂ and the oxide ion differed by 8% in r²SCAN, 4% in HSE06, 5% in DD-PBE0 and 14% in HISS (root mean squares, over their mean of 1.3 eV). These defects' prefactors weren't tested, and nor was the harmonic approximation.", "lab_check": "We know of no measured barrier or rate that is surely this defect's, so these values are unchecked.", "cell": {"atoms": "In40 Ga8 Zn24 O96", "side_Å": 12.96, "film's_density_g/cm³": 6.31}, "site": "cell 3, site 164 (In3Ga), an O that was chosen at random, apart from its cell's others", "charges": [{"charge": "+1", "start": {"it_is": "a chloride ion", "its_anions": [{"atom": "Cl", "its_metals_(and_how_many_O_each_has)": "Ga at 2.40 Å (5 O), In at 2.53 Å (5 O), In at 2.54 Å (5 O), In at 2.56 Å (5 O)", "Bader_charge_e": -0.64}]}, "search": "18 relaxations at neighbouring places, 15 NEBs and 21 saddles, some of which may be the same", "hops": [{"hop": "Cl moves to another place", "its_move_Å": 1.86, "its_metals": {"kept": "InGa", "lost": "In2", "gained": "Zn"}, "from_its_site_at_the_start_and_the_end_Å": [0.3, 1.9], "an_O_ends_within_1_Å_of_where_it_was": false, "saddles_on_the_way": 1, "at_the_highest": "a rearrangement on the way", "film's_change": {"furthest_move": "O by 2.08 Å", "move_over_0.5_Å": "3 O, 1 Cl, 5 Zn and 1 In", "bonds_broken": "1 In–O and 6 Zn–O", "bonds_made": "1 In–O and 4 Zn–O"}, "saddle": {"its_unstable_mode_moves_most": "Zn", "its_anions": [{"atom": "Cl", "its_metals_(and_how_many_O_each_has)": "In at 2.46 Å (4 O), Ga at 2.46 Å (5 O), In at 2.74 Å (5 O), In at 2.76 Å (5 O)", "Bader_charge_e": -0.65}], "moving_O's_metals": "Ga at 1.83 Å (5 O), Zn at 1.92 Å (4 O), Zn at 2.01 Å (5 O)", "atoms_within_3.5_Å_of_the_moving_O_xyz": "O 0.00 0.00 0.00; Ga 1.34 0.39 1.18; Zn -0.77 -1.03 -1.42; Zn -1.50 1.27 0.39; O 0.31 2.14 1.25; Zn 0.32 1.78 -1.92; O -2.59 -0.24 -0.93; O -0.36 0.27 -2.81; Cl -0.15 -0.50 2.92; O 2.88 0.81 0.02; O 2.21 -1.43 1.50; O -1.36 2.44 -1.23; O -0.63 -2.93 -1.28; In 3.25 -1.26 -0.34", "imaginary_wavenumber_cm⁻¹": 91}, "end": {"it_is": "a chloride ion", "its_anions": [{"atom": "Cl", "its_metals_(and_how_many_O_each_has)": "In at 2.39 Å (4 O), Ga at 2.44 Å (5 O), Zn at 2.53 Å (3 O)", "Bader_charge_e": -0.63}]}, "end_over_the_start_eV": {"r²SCAN": 0.11, "HSE06": 0.02, "DD-PBE0": 0.02, "HISS": -0.13, "HSE06, relaxed": 0.02}, "barrier_eV": {"r²SCAN": 0.39, "HSE06": 0.32, "DD-PBE0": 0.32, "HISS": 0.19, "HSE06, relaxed": 0.33}, "barrier's_range_across_methods": {"eV": 0.19, "percent_of_their_mean": 61}, "zero-point_change_eV": 0.04, "rates": {"100 °C": {"prefactor_THz": 9.4, "log10_of_the_rate_per_second": {"r²SCAN": 7.8, "HSE06": 8.6, "DD-PBE0": 8.7, "HISS": 10.3, "HSE06, relaxed": 8.5}, "range_in_decades": 2.6}, "250 °C": {"prefactor_THz": 12.0, "log10_of_the_rate_per_second": {"r²SCAN": 9.4, "HSE06": 10.0, "DD-PBE0": 10.0, "HISS": 11.2, "HSE06, relaxed": 9.9}, "range_in_decades": 1.8}, "400 °C": {"prefactor_THz": 14.0, "log10_of_the_rate_per_second": {"r²SCAN": 10.3, "HSE06": 10.7, "DD-PBE0": 10.7, "HISS": 11.7, "HSE06, relaxed": 10.7}, "range_in_decades": 1.4}}}], "barriers_of_the_other_hops_that_were_found,_in_r²SCAN_at_the_lower_cutoff_eV": [0.41, 0.84, 1.4], "notes": ["r²SCAN's search also met a minimum 1.34 eV under the start, with the defect 2.9 Å away and 4 of the atoms moved by over 0.5 Å."]}], "note_on_the_runs": "A run of rough relaxations has up to four, with the time of all and the steps of the longest.", "run_times": ["rough r²SCAN relaxations of a search, in our DFT code, 5 runs (168 atoms): 365 to 1,974 s each on 4 vCPUs (AMD EPYC, Intel Xeon).", "rough r²SCAN bands, with their saddles and descents, in our DFT code, 15 runs (168 atoms): 447 to 5,867 s each on 4 vCPUs (AMD EPYC, Intel Xeon).", "r²SCAN saddle search and single point, in our DFT code (168 atoms): 340 s on 8 vCPUs (Intel Xeon).", "single points in HSE06, DD-PBE0, HISS, with the search for lower states, in our DFT code, 2 runs (168 atoms): 39 to 44 s each on one H100.", "HSE06 saddle search and single point, in our DFT code (168 atoms): 42 s on one H100.", "r²SCAN relaxation and single point, in our DFT code (168 atoms): 250 s on 8 vCPUs (AMD EPYC).", "HSE06 relaxation and single point, in our DFT code (168 atoms): 25 s on one H100.", "the whole cell's rough r²SCAN force constants, by finite differences, in our DFT code, 2 runs (168 atoms): 194 to 203 s each on one H100."]}